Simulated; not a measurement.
{"material": "Fd-3m Ca₂Nb₂O₇(110) on Fd-3m Gd₂Sn₂O₇(110)", "family": "junctions of semiconductors and insulators", "design": {"substrate": "Gd2Sn2O7", "film": "Ca2Nb2O7", "fit": 1}, "method": "One abrupt interface between two stoichiometric slabs in vacuum, at 0 K, with the film strained to the substrate. Indices are on the axes of each space group's standard setting. Each crystal was relaxed beforehand in r²SCAN+rVV10 in VASP. The learned potential PET-MAD ranked its faces and endings, and with D3 chose the arrangement, and but for magnetic metals and some other magnets set the film's thinning and inner displacements and each slab's far face, which DFT holds as they are. r²SCAN+rVV10 in our DFT code (PAW, 480 eV, dipole correction) relaxed up to 6 Å on each side of the interface, and the same atoms of each slab alone, for up to three pairs of endings. The values are those of the pair with the highest work of separation less the cost of its two cuts, which is the potential's less what the bare slabs gain in DFT. Band edges are those of the unstrained bulk crystals in HSE06, plus any spin–orbit shift from r²SCAN in VASP, lined up by the atoms' potentials in each slab's middle, and followed to the interface along any field there.", "check_against_measurements": {"summary": "The valence offsets were compared with published measurements on 103 pairs, whatever face was measured, and the conduction offsets on 40, many of them derived from measured gaps. They were 0.91 and 0.93 eV off (root mean square). Half of the valence offsets were within 0.38 eV, but 19 missed by over 1 eV, and the worst by 3.9 eV. Sorted afterwards, those with a face that is said to be made neutral by a partly filled plane, or with a warning of a field, did no better than predicting no change, and those with a gap of over 6 eV were about 1.2 eV off. The work and the dipole are unchecked. About a fifth of the library was added after this comparison: most of its magnets, ordered alloys and semimetals, every crystal of over 24 atoms, and those with Pr, Nd or a noble gas.", "properties": {"valence offset": {"bar": "missed, with a mean error in a change of 0.92 eV, against a bar of 0.35 and 1.76 for predicting no change", "least_change_taken_as_resolved": "0.95 eV"}, "conduction offset": {"bar": "missed, with a mean error in a change of 0.70 eV, against a bar of 0.35 and 1.42 for predicting no change", "least_change_taken_as_resolved": "0.95 eV"}}}, "known_limit": "Where our DFT code holds a lanthanide's 4f shell in the core, it uses pslibrary's PAW files with an added f projector. That projector was set by agreement with VASP, so a repeat in VASP isn't wholly independent. Our DFT code often warns that a k-mesh, which is shifted off Γ, lacks the crystal's symmetry. For 107 bulk crystals with that warning, the HSE06 gaps were within 0.1 eV of VASP's. Its effect on the slabs is untested.", "warnings": ["The 4f electrons of Gd are held in the core, as for a trivalent atom, by pslibrary's PAW files with an added f projector that was set by agreement with VASP.", "Nothing tests how far the two crystals would react in time, or whether this interface could be grown. Other faces, endings or oxygen contents can give very different values."], "caution": "Some of these results are doubtful; see the notes after them.", "substrate": {"formula": "Gd2Sn2O7", "space_group": "Fd-3m", "lattice_lengths_A": [10.43, 10.43, 10.43], "face": "(110)", "cells_in_the_ending": 1, "outer_planes_before_relaxing": "GdSnO₂, O₂ at 0.6 Å, Gd₂Sn₂O₆ at 2.1 Å (the cut goes through a plane of Gd₂Sn₂O₄, and leaves it partly filled, with GdSnO₂)", "on_the_relaxed_bare_face": "each element's outermost atom lies at a depth of 0.0 Å for O, 0.3 Å for Sn and 0.3 Å for Gd", "hse06_gap_eV": 4.56, "r2scan_rvv10_gap_without_spin_orbit_coupling_eV": 3.6, "spin_orbit_coupling_included": true, "bare_ionisation_energy_eV": 7.09, "bare_electron_affinity_eV": 2.53}, "film": {"formula": "Ca2Nb2O7", "space_group": "Fd-3m", "lattice_lengths_A": [10.415, 10.415, 10.415], "face": "(110)", "cells_in_the_ending": 1, "outer_planes_before_relaxing": "O₂, CaNb at 0.4 Å, O₂ at 0.8 Å, Ca₂Nb₂O₆ at 2.3 Å (the cut goes through a plane of O₄, and leaves it partly filled, with O₂)", "on_the_relaxed_bare_face": "each element's outermost atom lies at a depth of 0.0 Å for O, 0.5 Å for Nb and 0.5 Å for Ca", "note": "The lattice lengths are the unstrained crystal's, and the bare levels the strained film's.", "hse06_gap_eV": 2.93, "r2scan_rvv10_gap_without_spin_orbit_coupling_eV": 2.0, "spin_orbit_coupling_included": true, "bare_ionisation_energy_eV": 6.08, "bare_electron_affinity_eV": 3.15}, "fit": "1 cell of Ca₂Nb₂O₇(110) on 1 of Gd₂Sn₂O₇(110), with [1-10] along [1-10], in 76.9 Å² and 220 atoms; the film is strained by +0.1% and +0.1% in the plane and +0.0% along its normal", "values": {"valence_offset_eV": 1.14, "conduction_offset_eV": -0.49, "work_of_separation_J_per_m2": 3.09, "shortest_distance_across_A": 1.97, "interface_dipole_eV": 0.13, "alignment": "straddling (type I), with the lower conduction edge in Ca₂Nb₂O₇ and the higher valence edge in Ca₂Nb₂O₇"}, "standard_errors": {}, "definitions": {"valence_offset_eV": "The film's valence edge less the substrate's.", "conduction_offset_eV": "The film's conduction edge less the substrate's.", "work_of_separation_J_per_m2": "The energy to part the interface into two relaxed slabs, with the film still strained.", "shortest_distance_across_A": "The shortest distance between an atom of the substrate and one of the film.", "interface_dipole_eV": "How far joining raises the film's levels against the substrate's, from where a common vacuum level puts them."}, "search": ["the learned potential PET-MAD, with D3's dispersion, relaxed 32 placings, and has a work of separation of 3.01 J/m² for this one", "Gd₂Sn₂O₇ ends, before relaxing and in one cell of its face, in GdSnO₂, O₂ at 0.6 Å, Gd₂Sn₂O₆ at 2.1 Å (the cut goes through a plane of Gd₂Sn₂O₄, and leaves it partly filled, with GdSnO₂)", "Ca₂Nb₂O₇ ends, before relaxing and in one cell of its face, in O₂, CaNb at 0.4 Å, O₂ at 0.8 Å, Ca₂Nb₂O₆ at 2.3 Å (the cut goes through a plane of O₄, and leaves it partly filled, with O₂)", "the potential has no spin, and was given Y in place of Gd"], "other_endings": [], "bonding": "shortest distance across 1.97 Å (Nb–O, the film's atom first); contacts within 1.17 times their covalent radii and 0.7 Å of both atoms' shortest: Nb–O 3.9 per nm² at 1.97–2.00 Å, O–Sn 3.9 per nm² at 2.04–2.06 Å, O–Gd 5.2 per nm² at 2.15–2.62 Å, Ca–O 5.2 per nm² at 2.33–2.58 Å", "structure": {"cell_A": [[7.375, 0.0, 0.0], [0.0, 10.43, 0.0], [0.0, 0.0, 50.4]], "symbols": "O O Gd Sn O O Gd Gd Sn Sn O O O O O O O O O O Gd Gd Sn Sn O O O O Gd Gd Sn Sn O O O O O O O O O O Gd Gd Sn Sn O O O O Gd Gd Sn Sn O O O O O O O O O O Gd Gd Sn Sn O O O O Gd Gd Sn Sn O O O O O O O O O O Gd Gd Sn Sn O O O O Gd Gd Sn Sn O O O O O O O O Gd Sn O O O O Ca Nb O O Ca Ca Nb Nb O O O O O O O O O O Ca Ca Nb Nb O O O O Ca Ca Nb Nb O O O O O O O O O O Ca Ca Nb Nb O O O O Ca Ca Nb Nb O O O O O O O O O O Ca Ca Nb Nb O O O O Ca Ca Nb Nb O O O O O O O O O O Ca Ca Nb Nb O O O O Ca Ca Nb Nb O O O O O O O O Ca Nb O O", "substrate_atoms": 110, "positions_from_the_learned_potential_A": [[5.66, 2.61, 6.55], [1.72, 2.61, 6.55], [3.69, 3.91, 6.85], [7.37, 3.71, 6.81], [1.5, 5.18, 6.97], [5.88, 5.18, 6.97], [1.85, 1.31, 8.58], [5.52, 1.32, 8.57], [1.76, 6.42, 8.54], [5.62, 6.42, 8.54], [3.69, 2.79, 8.62], [7.37, 0.16, 8.66], [7.37, 7.39, 8.51], [3.69, 5.89, 8.2], [7.37, 2.98, 8.65], [3.69, 10.33, 8.49], [1.62, 5.19, 10.13], [2.15, 7.84, 9.96], [5.23, 7.84, 9.96], [5.76, 5.19, 10.13], [7.37, 9.18, 10.28], [3.69, 3.81, 10.52], [0.0, 3.9, 10.42], [3.69, 9.18, 10.23], [5.79, 2.62, 10.7], [5.26, 10.4, 10.69], [2.11, 10.4, 10.69], [1.59, 2.62, 10.69], [5.53, 6.52, 12.21], [1.84, 6.52, 12.21], [5.53, 1.3, 12.21], [1.84, 1.3, 12.21], [0.0, 7.82, 12.21], [3.69, 5.21, 12.21], [3.69, 2.21, 12.21], [0.0, 0.4, 12.21], [3.69, 8.22, 12.21], [0.0, 4.82, 12.21], [5.25, 0.0, 13.78], [5.81, 2.61, 13.78], [1.56, 2.61, 13.78], [2.12, 0.0, 13.78], [3.69, 3.91, 14.06], [0.0, 9.13, 14.06], [3.69, 9.13, 14.06], [0.0, 3.91, 14.06], [2.12, 7.82, 14.34], [1.56, 5.21, 14.34], [5.81, 5.21, 14.34], [5.25, 7.82, 14.34], [1.84, 1.3, 15.9], [5.53, 1.3, 15.9], [1.84, 6.52, 15.9], [5.53, 6.52, 15.9], [3.69, 2.61, 15.9], [0.0, 0.0, 15.9], [0.0, 7.43, 15.9], [3.69, 5.61, 15.9], [0.0, 3.0, 15.9], [3.69, 10.03, 15.9], [1.56, 5.21, 17.46], [2.12, 7.82, 17.46], [5.25, 7.82, 17.46], [5.81, 5.21, 17.46], [0.0, 9.13, 17.74], [3.69, 3.91, 17.74], [0.0, 3.91, 17.74], [3.69, 9.13, 17.74], [5.81, 2.61, 18.03], [5.25, 0.0, 18.03], [2.12, 0.0, 18.03], [1.56, 2.61, 18.03], [5.53, 6.52, 19.55], [1.84, 6.53, 19.55], [5.53, 1.3, 19.58], [1.84, 1.3, 19.58], [7.37, 7.82, 19.57], [3.69, 5.22, 19.56], [3.69, 2.22, 19.58], [7.37, 0.39, 19.59], [3.69, 8.21, 19.57], [0.0, 4.83, 19.57], [5.24, 0.01, 21.15], [5.82, 2.6, 21.14], [1.56, 2.6, 21.14], [2.14, 0.01, 21.15], [3.69, 3.91, 21.41], [0.0, 9.13, 21.44], [3.69, 9.13, 21.4], [0.0, 3.91, 21.39], [2.12, 7.83, 21.66], [1.58, 5.2, 21.64], [5.8, 5.2, 21.64], [5.25, 7.83, 21.66], [1.83, 1.33, 23.23], [5.54, 1.33, 23.23], [1.84, 6.51, 23.19], [5.55, 6.51, 23.19], [3.69, 2.62, 23.24], [7.37, 0.06, 23.21], [0.0, 7.4, 23.19], [3.69, 5.63, 23.21], [7.37, 3.0, 23.24], [3.69, 10.05, 23.28], [1.56, 5.22, 24.74], [5.82, 5.22, 24.74], [3.7, 4.06, 25.1], [0.0, 3.96, 25.04], [5.82, 2.63, 25.37], [1.56, 2.63, 25.37], [2.19, 8.15, 43.83], [5.19, 8.15, 43.85], [0.0, 9.28, 43.29], [3.69, 9.07, 43.35], [5.08, 0.26, 43.08], [2.31, 0.27, 43.08], [5.57, 6.59, 41.64], [1.81, 6.59, 41.65], [5.44, 1.26, 41.52], [1.94, 1.26, 41.52], [0.0, 8.05, 41.57], [3.69, 5.58, 41.37], [3.69, 2.13, 41.61], [0.01, 0.99, 41.89], [3.7, 8.56, 41.54], [0.0, 4.96, 41.59], [5.17, 0.07, 40.13], [5.95, 2.78, 40.37], [1.44, 2.78, 40.37], [2.22, 0.07, 40.14], [3.69, 4.02, 39.83], [0.0, 9.08, 39.61], [3.69, 9.08, 39.65], [0.01, 4.09, 39.99], [2.23, 7.95, 39.34], [1.43, 5.34, 39.32], [5.96, 5.34, 39.32], [5.15, 7.95, 39.34], [1.85, 1.36, 37.91], [5.54, 1.36, 37.91], [1.85, 6.57, 37.91], [5.54, 6.57, 37.91], [3.69, 2.66, 37.91], [0.01, 0.05, 37.91], [0.01, 7.28, 37.91], [3.69, 5.86, 37.91], [0.01, 3.25, 37.91], [3.69, 9.89, 37.91], [1.43, 5.27, 36.49], [2.28, 7.88, 36.49], [5.11, 7.87, 36.49], [5.96, 5.27, 36.49], [0.0, 9.18, 36.07], [3.69, 3.96, 36.07], [0.01, 3.96, 36.07], [3.69, 9.18, 36.07], [5.96, 2.66, 35.64], [5.11, 0.06, 35.65], [2.27, 0.05, 35.64], [1.42, 2.66, 35.64], [5.54, 6.57, 34.23], [1.85, 6.57, 34.23], [5.54, 1.36, 34.23], [1.85, 1.35, 34.23], [0.01, 7.87, 34.23], [3.69, 5.27, 34.23], [3.69, 2.07, 34.23], [0.0, 0.64, 34.23], [3.7, 8.47, 34.23], [0.0, 4.68, 34.23], [5.11, 0.05, 32.81], [5.96, 2.66, 32.81], [1.42, 2.66, 32.81], [2.27, 0.05, 32.81], [3.69, 3.96, 32.39], [0.01, 9.18, 32.39], [3.69, 9.18, 32.38], [0.01, 3.97, 32.39], [2.27, 7.88, 31.96], [1.42, 5.27, 31.97], [5.96, 5.27, 31.96], [5.11, 7.88, 31.96], [1.84, 1.37, 30.56], [5.54, 1.36, 30.57], [1.96, 6.52, 30.55], [5.66, 6.59, 30.55], [3.69, 2.65, 30.56], [0.0, 0.07, 30.56], [0.03, 7.32, 30.55], [3.72, 5.84, 30.56], [0.0, 3.26, 30.56], [3.69, 9.92, 30.55], [1.44, 5.27, 29.15], [2.27, 7.88, 29.13], [5.11, 7.88, 29.14], [5.94, 5.28, 29.14], [0.06, 9.19, 28.75], [3.74, 3.95, 28.77], [0.02, 3.94, 28.68], [3.7, 9.17, 28.74], [5.95, 2.67, 28.29], [5.1, 0.07, 28.27], [2.27, 0.06, 28.29], [1.42, 2.66, 28.28], [5.59, 6.55, 26.91], [1.8, 6.54, 26.91], [5.63, 1.31, 26.85], [1.98, 1.36, 26.85], [0.01, 7.87, 26.92], [3.69, 5.24, 26.87], [3.71, 2.16, 26.88], [0.03, 0.69, 26.87], [3.69, 8.51, 26.89], [0.0, 4.73, 26.93], [5.15, 0.08, 25.42], [2.23, 0.09, 25.41], [0.02, 9.07, 25.09], [3.7, 9.09, 25.02], [2.26, 7.91, 24.65], [5.13, 7.91, 24.65]], "relaxed_positions_A": [[5.66, 2.61, 6.55], [1.72, 2.61, 6.55], [3.69, 3.91, 6.85], [7.37, 3.71, 6.81], [1.5, 5.18, 6.97], [5.88, 5.18, 6.97], [1.85, 1.31, 8.58], [5.52, 1.32, 8.57], [1.76, 6.42, 8.54], [5.62, 6.42, 8.54], [3.69, 2.79, 8.62], [7.37, 0.16, 8.66], [7.37, 7.39, 8.51], [3.69, 5.89, 8.2], [7.37, 2.98, 8.65], [3.69, 10.33, 8.49], [1.62, 5.19, 10.13], [2.15, 7.84, 9.96], [5.23, 7.84, 9.96], [5.76, 5.19, 10.13], [7.37, 9.18, 10.28], [3.69, 3.81, 10.52], [0.0, 3.9, 10.42], [3.69, 9.18, 10.23], [5.79, 2.62, 10.7], [5.26, 10.4, 10.69], [2.11, 10.4, 10.69], [1.59, 2.62, 10.69], [5.53, 6.52, 12.21], [1.84, 6.52, 12.21], [5.53, 1.3, 12.21], [1.84, 1.3, 12.21], [0.0, 7.82, 12.21], [3.69, 5.21, 12.21], [3.69, 2.21, 12.21], [0.0, 0.4, 12.21], [3.69, 8.22, 12.21], [0.0, 4.82, 12.21], [5.25, 0.0, 13.78], [5.81, 2.61, 13.78], [1.56, 2.61, 13.78], [2.12, 0.0, 13.78], [3.69, 3.91, 14.06], [0.0, 9.13, 14.06], [3.69, 9.13, 14.06], [0.0, 3.91, 14.06], [2.12, 7.82, 14.34], [1.56, 5.21, 14.34], [5.81, 5.21, 14.34], [5.25, 7.82, 14.34], [1.84, 1.3, 15.9], [5.53, 1.3, 15.9], [1.84, 6.52, 15.9], [5.53, 6.52, 15.9], [3.69, 2.61, 15.9], [0.0, 0.0, 15.9], [0.0, 7.43, 15.9], [3.69, 5.61, 15.9], [0.0, 3.0, 15.9], [3.69, 10.03, 15.9], [1.56, 5.21, 17.46], [2.12, 7.82, 17.46], [5.25, 7.82, 17.46], [5.81, 5.21, 17.46], [0.0, 9.13, 17.74], [3.69, 3.91, 17.74], [0.0, 3.91, 17.74], [3.69, 9.13, 17.74], [5.81, 2.61, 18.03], [5.25, 0.0, 18.03], [2.12, 0.0, 18.03], [1.56, 2.61, 18.03], [5.53, 6.52, 19.57], [1.84, 6.52, 19.57], [5.53, 1.3, 19.58], [1.84, 1.3, 19.59], [7.38, 7.83, 19.59], [3.69, 5.22, 19.58], [3.69, 2.2, 19.59], [7.38, 0.4, 19.59], [3.69, 8.23, 19.58], [0.0, 4.81, 19.58], [5.24, 0.01, 21.16], [5.82, 2.6, 21.15], [1.56, 2.6, 21.15], [2.14, 0.01, 21.16], [3.69, 3.9, 21.43], [0.0, 9.13, 21.47], [3.69, 9.13, 21.41], [0.0, 3.91, 21.41], [2.13, 7.83, 21.68], [1.57, 5.2, 21.67], [5.81, 5.2, 21.67], [5.25, 7.83, 21.68], [1.83, 1.32, 23.26], [5.54, 1.32, 23.26], [1.84, 6.51, 23.22], [5.54, 6.51, 23.22], [3.69, 2.62, 23.29], [7.38, 0.03, 23.27], [0.0, 7.39, 23.22], [3.69, 5.63, 23.24], [7.38, 3.01, 23.27], [3.69, 10.04, 23.3], [1.56, 5.23, 24.77], [5.82, 5.23, 24.77], [3.7, 4.08, 25.15], [0.0, 3.98, 25.06], [5.84, 2.63, 25.42], [1.55, 2.64, 25.42], [2.19, 8.16, 43.88], [5.19, 8.16, 43.9], [0.0, 9.29, 43.34], [3.69, 9.08, 43.4], [5.08, 0.28, 43.13], [2.32, 0.28, 43.13], [5.57, 6.6, 41.69], [1.81, 6.6, 41.7], [5.44, 1.27, 41.57], [1.94, 1.27, 41.58], [0.0, 8.06, 41.62], [3.69, 5.59, 41.42], [3.7, 2.14, 41.66], [0.01, 1.0, 41.94], [3.7, 8.57, 41.59], [0.0, 4.97, 41.64], [5.17, 0.09, 40.18], [5.95, 2.79, 40.42], [1.44, 2.79, 40.43], [2.22, 0.08, 40.19], [3.69, 4.03, 39.88], [0.0, 9.09, 39.66], [3.69, 9.09, 39.7], [0.01, 4.1, 40.04], [2.23, 7.96, 39.39], [1.43, 5.35, 39.37], [5.96, 5.35, 39.37], [5.16, 7.96, 39.39], [1.85, 1.37, 37.96], [5.54, 1.37, 37.96], [1.85, 6.58, 37.96], [5.54, 6.58, 37.96], [3.69, 2.67, 37.96], [0.01, 0.06, 37.96], [0.01, 7.3, 37.96], [3.69, 5.87, 37.96], [0.01, 3.26, 37.96], [3.69, 9.9, 37.96], [1.43, 5.28, 36.54], [2.28, 7.89, 36.55], [5.11, 7.88, 36.55], [5.96, 5.28, 36.54], [0.01, 9.19, 36.12], [3.69, 3.98, 36.12], [0.01, 3.97, 36.12], [3.69, 9.19, 36.12], [5.96, 2.67, 35.7], [5.11, 0.07, 35.7], [2.27, 0.06, 35.7], [1.43, 2.67, 35.69], [5.54, 6.58, 34.28], [1.85, 6.58, 34.28], [5.54, 1.37, 34.28], [1.85, 1.37, 34.28], [0.01, 7.88, 34.28], [3.69, 5.28, 34.28], [3.69, 2.08, 34.28], [0.0, 0.65, 34.28], [3.7, 8.48, 34.28], [0.0, 4.69, 34.28], [5.11, 0.06, 32.86], [5.96, 2.67, 32.86], [1.42, 2.67, 32.86], [2.27, 0.06, 32.86], [3.69, 3.97, 32.44], [0.01, 9.19, 32.44], [3.69, 9.19, 32.44], [0.01, 3.98, 32.44], [2.27, 7.89, 32.01], [1.42, 5.28, 32.02], [5.96, 5.28, 32.01], [5.11, 7.89, 32.01], [1.84, 1.38, 30.61], [5.55, 1.38, 30.61], [1.92, 6.55, 30.6], [5.62, 6.6, 30.6], [3.69, 2.66, 30.61], [0.01, 0.07, 30.61], [0.02, 7.31, 30.59], [3.71, 5.86, 30.6], [0.01, 3.27, 30.6], [3.7, 9.91, 30.6], [1.44, 5.27, 29.19], [2.27, 7.89, 29.18], [5.11, 7.89, 29.18], [5.94, 5.28, 29.19], [0.03, 9.2, 28.79], [3.72, 3.96, 28.83], [0.0, 3.96, 28.72], [3.69, 9.19, 28.77], [5.96, 2.67, 28.33], [5.11, 0.07, 28.31], [2.28, 0.07, 28.32], [1.42, 2.67, 28.32], [5.57, 6.57, 26.96], [1.81, 6.56, 26.96], [5.6, 1.33, 26.89], [1.93, 1.38, 26.89], [0.01, 7.88, 26.97], [3.69, 5.26, 26.95], [3.71, 2.14, 26.91], [0.02, 0.69, 26.9], [3.69, 8.5, 26.93], [0.0, 4.72, 26.96], [5.14, 0.09, 25.45], [2.24, 0.09, 25.45], [0.01, 9.06, 25.13], [3.69, 9.1, 25.06], [2.26, 7.91, 24.67], [5.12, 7.91, 24.67]], "largest_force_eV_per_A": 0.026}, "notes_on_the_results": {"warnings": ["Gd₂Sn₂O₇'s bare levels, and so the dipole, are those of its partly filled plane, and may be far from a real surface's. So may the line-up, where the crystals hardly bond.", "Ca₂Nb₂O₇'s bare levels, and so the dipole, are those of its partly filled plane, and may be far from a real surface's. So may the line-up, where the crystals hardly bond."]}, "run_times": ["structure search with the learned potential PET-MAD and D3 (220 atoms): 1,053 s on 16 vCPUs (AMD EPYC).", "r²SCAN+rVV10 potentials and edges of a bulk crystal in our DFT code (22 atoms): 8 s on 16 vCPUs (AMD EPYC).", "HSE06 band edges of a bulk crystal in our DFT code (22 atoms): 67 s on 60 vCPUs (AMD EPYC).", "r²SCAN+rVV10 potentials and edges of a bulk crystal in our DFT code (22 atoms): 12 s on 16 vCPUs (AMD EPYC).", "HSE06 band edges of a bulk crystal in our DFT code (22 atoms): 11 s on 60 vCPUs (AMD EPYC).", "r²SCAN+rVV10 relaxation of a slab in our DFT code, 2 runs (110 to 220 atoms): 518 to 3,642 s each on 16 vCPUs (Intel Xeon).", "r²SCAN+rVV10 single point of a slab in our DFT code, 2 runs (110 to 220 atoms): 127 to 1,995 s each on 16 vCPUs (AMD EPYC, Intel Xeon).", "r²SCAN+rVV10 relaxation of a slab in our DFT code (110 atoms): 54 s on 16 vCPUs (AMD EPYC).", "r²SCAN+rVV10 single point of a slab in our DFT code (110 atoms): 84 s on 16 vCPUs (AMD EPYC)."]}